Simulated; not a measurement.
{"formula": "Ca2LuTaO6", "space_group": "P2_1/c", "property": "band gap", "method": {"name": "HSE06, without phonons or spin–orbit coupling, but for the values that name the coupling", "program": "dft"}, "notes": ["The change that spin–orbit coupling makes to the gap is from HSE06 made self-consistent with it."], "structure": {"cell": {"a": 5.555, "b": 5.764, "c": 9.725, "beta": 124.79}, "sites": [["Ca", "4e", 0.262, 0.0532, 0.7477], ["Lu", "2a", 0, 0, 0], ["Ta", "2d", 0.5, 0, 0.5], ["O", "4e", 0.1554, 0.0429, 0.2636], ["O", "4e", 0.2636, 0.6877, 0.0534], ["O", "4e", 0.3783, 0.2134, 0.0614]], "relaxed_in": "r²SCAN", "starting_structure": "a guess, made by putting other elements into a known structure and scaling its cell"}, "values": {"band_gap_eV": 5.68, "gap_type": "direct", "valence_top_at": "Γ", "conduction_bottom_at": "Γ", "least_direct_gap_eV": 5.68, "band_gap_with_spin_orbit_eV": 5.59, "least_direct_gap_with_spin_orbit_eV": 5.59}, "ground_state": {"method": "r²SCAN", "program": "dft", "energy_above_hull_meV_per_atom": 0, "band_gap_eV": 4.42, "band_gap_with_spin_orbit_eV": 4.2, "magnetic_order": "none"}, "notes_on_the_results": {"on_the_method": {"known_error": "In our tests on 35 oxides of early transition metals to which it gave over 4 eV, HSE06's gap was always wider than the measured one, mostly an edge of absorption, by 1.0 eV on average."}}, "run_times": {"this_property": ["HSE06 single point with band energies (20 atoms, 24 k-points, bands at 6 k-points): 25 s on 16 vCPUs (Intel Xeon).", "HSE06 single point (20 atoms, 18 k-points): 18 s on 16 vCPUs (Intel Xeon).", "HSE06+SOC single point (20 atoms, 18 k-points): 93 s on 16 vCPUs (Intel Xeon).", "Together these used 36 vCPU-minutes."]}}